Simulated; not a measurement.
{"series": "Pairs of a vacancy of O with a defect on a site of O in rhombohedral LaAlO3, at the charge +1", "what_changes": "the partner", "about": "These values are gathered from the members' own records, and the series may have further members that aren't given here. A pair of members is compared in the methods that have both. The methods disagree on it if two put it in opposite orders, each by more than any stated margin, and it's otherwise too close to tell if one is within that margin. Signs are counted likewise. A percentage is null where the mean size is within the margin. Agreement between methods doesn't show that they're right.", "quantities": [{"quantity": "the relaxation volume with the Fermi level tied to the conduction band's edge, in Å³", "methods_and_checks": ["Plane-wave PAW DFT, from supercells' stresses, with each method on its own lattice. Against measurements, and as a share of their mean size, HSE06 missed the volumes of 12 dopants in Si, Ge, GaAs and diamond by 20% on average, the pressure shifts of 16 levels in Si, Ge, GaAs and InP by 19%, and the traceless dipoles of 6 defects in Si and diamond by 26%, with every clear sign right. Most of those levels' shifts are largely the band's own. No other host was checked, and so no oxide or nitride."], "members": [{"member": "N on a site of O", "HSE06": 0.0, "DD-r²SCAN": 0.1, "r²SCAN": 0.5}, {"member": "a vacancy of O", "HSE06": -2.6, "DD-r²SCAN": -2.5, "r²SCAN": -2.1}], "agreement": {"margin": 0.7, "all methods": {"on_each_member's_sign": {"agree": 1, "disagree": 0, "too_close_to_tell": 1}, "on_each_pair's_order": {"agree": 1, "disagree": 0}}, "DD-r²SCAN against HSE06": {"on_each_member's_sign": {"agree": 1, "disagree": 0, "too_close_to_tell": 1}, "on_each_pair's_order": {"agree": 1, "disagree": 0}, "mean_difference": 0.1, "mean_absolute_difference_as_percent_of_the_mean_size": 7.7, "mean_absolute_difference_in_changes_between_members_as_percent_of_their_mean_size": 0.0}, "r²SCAN against HSE06": {"on_each_member's_sign": {"agree": 1, "disagree": 0, "too_close_to_tell": 1}, "on_each_pair's_order": {"agree": 1, "disagree": 0}, "mean_difference": 0.5, "mean_absolute_difference_as_percent_of_the_mean_size": 38.5, "mean_absolute_difference_in_changes_between_members_as_percent_of_their_mean_size": 0.0}}}]}